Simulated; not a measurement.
{"material": "Fm-3m MgS(100) on Pnma BaCu₂S₂(100)", "family": "junctions of semiconductors and insulators", "design": {"substrate": "BaCu2S2", "film": "MgS", "fit": 1}, "method": "One abrupt interface between two stoichiometric slabs in vacuum, at 0 K, with the film strained to the substrate. Indices are on the axes of each space group's standard setting. Each crystal was relaxed beforehand in r²SCAN+rVV10 in VASP. The learned potential PET-MAD ranked its faces and endings, and with D3 chose the arrangement, and but for magnetic metals and some other magnets set the film's thinning and inner displacements and each slab's far face, which DFT holds as they are. r²SCAN+rVV10 in our DFT code (PAW, 480 eV, dipole correction) relaxed up to 6 Å on each side of the interface, and the same atoms of each slab alone, for up to three pairs of endings. The values are those of the pair with the highest work of separation less the cost of its two cuts, which is the potential's less what the bare slabs gain in DFT. Band edges are those of the unstrained bulk crystals in HSE06, plus any spin–orbit shift from r²SCAN in VASP, lined up by the atoms' potentials in each slab's middle, and followed to the interface along any field there.", "check_against_measurements": {"summary": "The valence offsets were compared with published measurements on 103 pairs, whatever face was measured, and the conduction offsets on 40, many of them derived from measured gaps. They were 0.91 and 0.93 eV off (root mean square). Half of the valence offsets were within 0.38 eV, but 19 missed by over 1 eV, and the worst by 3.9 eV. Sorted afterwards, those with a face that is said to be made neutral by a partly filled plane, or with a warning of a field, did no better than predicting no change, and those with a gap of over 6 eV were about 1.2 eV off. The work and the dipole are unchecked. About a fifth of the library was added after this comparison: most of its magnets, ordered alloys and semimetals, every crystal of over 24 atoms, and those with Pr, Nd or a noble gas.", "properties": {"valence offset": {"bar": "missed, with a mean error in a change of 0.92 eV, against a bar of 0.35 and 1.76 for predicting no change", "least_change_taken_as_resolved": "0.95 eV"}, "conduction offset": {"bar": "missed, with a mean error in a change of 0.70 eV, against a bar of 0.35 and 1.42 for predicting no change", "least_change_taken_as_resolved": "0.95 eV"}}}, "known_limit": "Our DFT code often warns that a k-mesh, which is shifted off Γ, lacks the crystal's symmetry. For 107 bulk crystals with that warning, the HSE06 gaps were within 0.1 eV of VASP's. Its effect on the slabs is untested.", "warnings": ["Nothing tests how far the two crystals would react in time, or whether this interface could be grown. Other faces, endings or oxygen contents can give very different values."], "caution": "Some of these results are doubtful; see the notes after them.", "substrate": {"formula": "BaCu2S2", "space_group": "Pnma", "lattice_lengths_A": [9.189, 4.003, 10.32], "face": "(100)", "cells_in_the_ending": 1, "outer_planes_before_relaxing": "Cu₂, S at 0.6 Å, S at 0.9 Å, Cu₂ at 1.4 Å", "on_the_relaxed_bare_face": "each element's outermost atom lies at a depth of 0.0 Å for Cu, 0.4 Å for S and 2.9 Å for Ba", "hse06_gap_eV": 2.03, "r2scan_rvv10_gap_without_spin_orbit_coupling_eV": 1.29, "spin_orbit_coupling_included": true, "bare_ionisation_energy_eV": 5.44, "bare_electron_affinity_eV": 3.4}, "film": {"formula": "MgS", "space_group": "Fm-3m", "lattice_lengths_A": [5.18, 5.18, 5.18], "face": "(100)", "cells_in_the_ending": 1, "outer_planes_before_relaxing": "MgS, MgS at 2.6 Å", "on_the_relaxed_bare_face": "each element's outermost atom lies at a depth of 0.0 Å for S and 0.2 Å for Mg", "note": "The lattice lengths are the unstrained crystal's, and the bare levels the strained film's.", "hse06_gap_eV": 3.83, "r2scan_rvv10_gap_without_spin_orbit_coupling_eV": 3.46, "spin_orbit_coupling_included": false, "bare_ionisation_energy_eV": 5.99, "bare_electron_affinity_eV": 2.16}, "fit": "9 cells of MgS(100) on 3 of BaCu₂S₂(100), with [011] along [011], in 123.9 Å² and 276 atoms; the film is strained by +4.4% and −1.7% in the plane and −0.5% along its normal", "values": {"valence_offset_eV": -1.58, "conduction_offset_eV": 0.23, "work_of_separation_J_per_m2": 0.89, "shortest_distance_across_A": 2.25, "interface_dipole_eV": -1.02, "alignment": "straddling (type I), with the lower conduction edge in BaCu₂S₂ and the higher valence edge in BaCu₂S₂"}, "standard_errors": {}, "definitions": {"valence_offset_eV": "The film's valence edge less the substrate's.", "conduction_offset_eV": "The film's conduction edge less the substrate's.", "work_of_separation_J_per_m2": "The energy to part the interface into two relaxed slabs, with the film still strained.", "shortest_distance_across_A": "The shortest distance between an atom of the substrate and one of the film.", "interface_dipole_eV": "How far joining raises the film's levels against the substrate's, from where a common vacuum level puts them."}, "search": ["the learned potential PET-MAD, with D3's dispersion, relaxed 30 placings of 3 pairs of endings, and has a work of separation of 1.01 J/m² for this one", "BaCu₂S₂ ends, before relaxing and in one cell of its face, in Cu₂, S at 0.6 Å, S at 0.9 Å, Cu₂ at 1.4 Å", "MgS ends, before relaxing and in one cell of its face, in MgS, MgS at 2.6 Å"], "other_endings": ["in the same DFT with BaCu₂S₂ ending in S, Ba₂ at 0.9 Å, S at 1.7 Å, Cu₂ at 2.5 Å, which ranks 0.27 J/m² behind: valence offset −1.67 eV, conduction offset +0.14 eV, dipole +0.55 eV and work of separation 0.62 J/m², with a bare ionisation energy of 3.78 eV for BaCu₂S₂ and Mg–S nearest across (its joined cell's furthest atom, of Mg, moved 0.37 Å)", "in the same DFT with BaCu₂S₂ ending in Ba, S at 0.8 Å, Cu₂ at 1.6 Å, S at 2.0 Å (the cut goes through a plane of Ba₂, and leaves it partly filled, with Ba), which ranks 0.37 J/m² behind: valence offset −1.46 eV, conduction offset +0.34 eV, dipole +1.07 eV and work of separation 0.53 J/m², with a bare ionisation energy of 3.46 eV for BaCu₂S₂ and Mg–S nearest across (its joined cell's furthest atom, of Cu, moved 1.21 Å; less sure, for a rearranged joined cell)"], "bonding": "shortest distance across 2.25 Å (S–Cu, the film's atom first); contacts within 1.17 times their covalent radii and 0.7 Å of both atoms' shortest: S–Cu 6.5 per nm² at 2.25–2.40 Å, Mg–S 3.2 per nm² at 2.60–2.81 Å, Mg–Cu 4.0 per nm² at 2.71–2.96 Å", "structure": {"cell_A": [[4.003, 10.32, 0.0], [-12.009, 0.0, 0.0], [0.0, 0.0, 53.76]], "symbols": "S Ba Ba S Cu Cu S S Cu Cu S Ba Ba S Cu Cu S S Cu Cu S Ba Ba S Cu Cu S S Cu Cu S Ba Ba S Cu Cu S S Cu Cu S Ba Ba S Cu Cu S S Cu Cu S Ba Ba S Cu Cu S S Cu Cu S Ba Ba S Cu Cu S S Cu Cu S Ba Ba S Cu Cu S S Cu Cu S Ba Ba S Cu Cu S S Cu Cu S Ba Ba S Cu Cu S S Cu Cu S Ba Ba S Cu Cu S S Cu Cu S Ba Ba S Cu Cu S S Cu Cu S Ba Ba S Cu Cu S S Cu Cu S Ba Ba S Cu Cu S S Cu Cu S Ba Ba S Cu Cu S S Cu Cu Mg S Mg S Mg S Mg S Mg S Mg S Mg S Mg S Mg S Mg S Mg S Mg S Mg S Mg S Mg S Mg S Mg S Mg S Mg S Mg S Mg S Mg S Mg S Mg S Mg S Mg S Mg S Mg S Mg S Mg S Mg S Mg S Mg S Mg S Mg S Mg S Mg S Mg S Mg S Mg S Mg S Mg S Mg S Mg S Mg S Mg S Mg S Mg S Mg S Mg S Mg S Mg S Mg S Mg S Mg S Mg S Mg S Mg S Mg S Mg S Mg S Mg S Mg S", "substrate_atoms": 150, "positions_from_the_learned_potential_A": [[-5.01, 4.75, 6.98], [-7.01, 6.8, 7.68], [-5.0, 1.93, 8.0], [-7.01, 9.92, 8.54], [-5.02, 4.75, 9.29], [-5.0, 9.12, 9.44], [-7.0, 3.42, 9.98], [-5.0, 6.9, 10.25], [-7.01, 1.11, 10.59], [-7.02, 5.64, 10.86], [-5.0, 0.4, 11.52], [-7.01, 8.5, 12.26], [-5.0, 3.33, 12.46], [-7.01, 5.58, 13.22], [-5.0, 0.45, 13.91], [-5.0, 6.32, 14.15], [-7.01, 1.73, 14.48], [-5.0, 8.59, 14.84], [-7.01, 4.0, 15.18], [-7.01, 9.87, 15.42], [-5.0, 4.74, 16.11], [-7.01, 6.99, 16.87], [-5.0, 1.83, 17.05], [-7.01, 9.9, 17.81], [-5.0, 4.71, 18.5], [-5.0, 9.16, 18.74], [-7.01, 3.43, 19.08], [-5.0, 6.89, 19.44], [-7.01, 1.16, 19.77], [-7.01, 5.61, 20.01], [-5.0, 0.42, 20.7], [-7.01, 8.49, 21.46], [-5.0, 3.33, 21.64], [-7.01, 5.58, 22.41], [-5.0, 0.45, 23.1], [-5.0, 6.32, 23.34], [-7.01, 1.73, 23.67], [-5.0, 8.59, 24.03], [-6.97, 3.96, 24.37], [-7.01, 9.86, 24.59], [-4.97, 4.72, 25.29], [-7.06, 6.87, 26.05], [-4.98, 1.81, 26.24], [-6.97, 9.86, 26.95], [-4.82, 4.66, 27.68], [-4.99, 9.15, 27.93], [-6.9, 3.67, 28.28], [-5.1, 6.94, 28.5], [-6.5, 1.54, 29.06], [-7.3, 5.78, 29.12], [-1.0, 4.75, 6.98], [-3.01, 6.8, 7.68], [-1.0, 1.93, 8.0], [-3.0, 9.92, 8.54], [-1.01, 4.75, 9.29], [-1.0, 9.12, 9.44], [-3.0, 3.42, 9.98], [-1.0, 6.9, 10.25], [-3.0, 1.11, 10.59], [-3.01, 5.64, 10.86], [-1.0, 0.4, 11.52], [-3.0, 8.5, 12.26], [-1.0, 3.33, 12.46], [-3.0, 5.58, 13.22], [-1.0, 0.45, 13.91], [-1.0, 6.32, 14.15], [-3.0, 1.73, 14.48], [-1.0, 8.59, 14.84], [-3.0, 4.0, 15.18], [-3.0, 9.87, 15.42], [-1.0, 4.74, 16.11], [-3.0, 6.99, 16.87], [-1.0, 1.83, 17.05], [-3.0, 9.9, 17.81], [-1.0, 4.71, 18.5], [-1.0, 9.16, 18.74], [-3.0, 3.43, 19.08], [-1.0, 6.89, 19.44], [-3.0, 1.16, 19.77], [-3.0, 5.61, 20.01], [-1.0, 0.42, 20.7], [-3.0, 8.49, 21.46], [-1.0, 3.33, 21.64], [-3.0, 5.58, 22.41], [-1.0, 0.45, 23.1], [-1.0, 6.32, 23.34], [-3.0, 1.73, 23.67], [-1.0, 8.59, 24.03], [-3.02, 3.94, 24.37], [-3.0, 9.8, 24.33], [-1.03, 4.73, 25.15], [-3.0, 6.98, 26.08], [-0.96, 1.93, 26.28], [-2.97, 10.13, 27.65], [-0.93, 4.11, 28.97], [-1.03, 8.98, 28.01], [-2.99, 3.25, 28.42], [-1.15, 6.69, 28.53], [-2.69, 0.91, 28.92], [-3.18, 5.78, 29.18], [-9.01, 4.75, 6.98], [1.0, 6.8, 7.68], [-9.01, 1.93, 8.0], [1.0, 9.92, 8.54], [-9.02, 4.75, 9.29], [3.0, 9.12, 9.44], [1.0, 3.42, 9.98], [-9.01, 6.9, 10.25], [-11.01, 1.11, 10.59], [0.99, 5.64, 10.86], [-9.01, 0.4, 11.52], [1.0, 8.5, 12.26], [-9.01, 3.33, 12.46], [1.0, 5.58, 13.22], [-9.01, 0.45, 13.91], [-9.01, 6.32, 14.15], [-11.01, 1.73, 14.48], [3.0, 8.59, 14.84], [1.0, 4.0, 15.18], [1.0, 9.87, 15.42], [-9.01, 4.74, 16.11], [1.0, 6.99, 16.87], [-9.01, 1.83, 17.05], [1.0, 9.9, 17.81], [-9.01, 4.71, 18.5], [3.0, 9.16, 18.74], [1.0, 3.43, 19.08], [-9.01, 6.89, 19.44], [-11.01, 1.16, 19.77], [1.0, 5.61, 20.01], [-9.01, 0.42, 20.7], [1.0, 8.49, 21.46], [-9.01, 3.33, 21.64], [1.0, 5.58, 22.41], [-9.01, 0.45, 23.1], [-9.01, 6.32, 23.34], [-11.01, 1.73, 23.67], [3.0, 8.59, 24.03], [0.98, 3.93, 24.34], [1.04, 9.84, 24.65], [-9.02, 4.71, 25.12], [0.96, 6.81, 26.06], [-8.95, 1.91, 26.29], [0.93, 9.88, 27.14], [-8.97, 3.46, 29.11], [3.02, 9.21, 27.76], [1.0, 2.85, 28.48], [-9.07, 7.05, 28.37], [-10.76, 0.6, 28.94], [0.92, 7.01, 29.25], [-2.92, 3.01, 46.6], [-0.47, 4.15, 46.78], [-0.46, 4.16, 44.18], [-1.58, 6.44, 44.11], [1.98, 5.3, 41.56], [-0.47, 4.15, 41.56], [-0.47, 4.15, 38.98], [0.64, 1.86, 38.98], [1.98, 5.3, 36.4], [-0.47, 4.15, 36.4], [-0.52, 4.14, 33.84], [1.98, 5.3, 33.89], [2.02, 5.32, 31.43], [-0.44, 4.25, 31.29], [-6.47, 4.15, 46.6], [-4.03, 5.3, 46.78], [-4.02, 5.3, 44.18], [-5.14, 7.59, 44.11], [-1.58, 6.45, 41.56], [-4.03, 5.3, 41.56], [-4.03, 5.3, 38.98], [-2.91, 3.01, 38.98], [-1.58, 6.45, 36.4], [-4.03, 5.3, 36.4], [-4.0, 5.31, 33.83], [-1.58, 6.45, 33.85], [-1.5, 6.55, 31.28], [-4.02, 5.25, 31.29], [1.98, 5.3, 46.6], [-7.59, 6.44, 46.78], [-7.58, 6.45, 44.18], [3.31, 8.74, 44.11], [-5.14, 7.59, 41.56], [-7.58, 6.45, 41.56], [-7.58, 6.45, 38.98], [-6.47, 4.15, 38.98], [-5.14, 7.59, 36.4], [-7.58, 6.45, 36.4], [-7.52, 6.45, 33.86], [-5.16, 7.62, 33.75], [-5.09, 7.55, 31.07], [-7.57, 6.41, 31.33], [-0.25, 9.89, 46.6], [-1.8, 0.71, 46.78], [-1.8, 0.71, 44.18], [-2.92, 3.0, 44.11], [0.64, 1.86, 41.56], [-1.8, 0.71, 41.56], [-1.8, 0.71, 38.98], [3.31, 8.74, 38.98], [0.64, 1.86, 36.4], [-1.8, 0.71, 36.4], [-1.8, 0.72, 33.83], [0.61, 1.84, 33.76], [0.69, 2.02, 31.2], [-1.82, 0.67, 30.98], [-7.81, 0.71, 46.6], [-5.36, 1.86, 46.78], [-5.35, 1.86, 44.18], [-6.48, 4.15, 44.11], [-2.91, 3.01, 41.56], [-5.36, 1.86, 41.56], [-5.36, 1.86, 38.98], [-0.25, 9.89, 38.98], [-2.91, 3.01, 36.4], [-5.36, 1.86, 36.4], [-5.36, 1.86, 33.84], [-2.93, 2.96, 33.74], [-2.91, 3.02, 31.08], [-5.44, 1.75, 31.08], [0.64, 1.86, 46.6], [-8.92, 3.0, 46.78], [-8.91, 3.01, 44.18], [1.98, 5.3, 44.11], [-6.47, 4.15, 41.56], [-8.92, 3.01, 41.56], [-8.92, 3.01, 38.98], [-7.81, 0.71, 38.98], [-6.47, 4.15, 36.4], [-8.92, 3.01, 36.4], [-8.9, 3.02, 33.89], [-6.43, 4.12, 33.82], [-6.43, 4.1, 31.25], [-8.88, 3.01, 31.37], [-1.58, 6.45, 46.6], [0.86, 7.59, 46.78], [0.87, 7.6, 44.18], [-0.25, 9.88, 44.11], [3.31, 8.74, 41.56], [0.87, 7.59, 41.56], [0.87, 7.59, 38.98], [1.98, 5.3, 38.98], [3.31, 8.74, 36.4], [0.87, 7.59, 36.4], [0.86, 7.58, 33.91], [3.34, 8.77, 33.77], [3.32, 8.68, 31.21], [0.91, 7.66, 31.4], [-5.14, 7.59, 46.6], [-2.69, 8.74, 46.78], [-2.69, 8.74, 44.18], [-7.81, 0.71, 44.11], [-0.25, 9.89, 41.56], [-2.69, 8.74, 41.56], [-2.69, 8.74, 38.98], [-1.58, 6.45, 38.98], [-0.25, 9.89, 36.4], [-2.69, 8.74, 36.4], [-2.75, 8.71, 33.81], [-0.23, 9.91, 33.85], [-0.33, 9.85, 31.39], [-2.7, 8.75, 31.25], [3.31, 8.74, 46.6], [-6.25, 9.89, 46.78], [-6.24, 9.89, 44.18], [0.64, 1.86, 44.11], [-7.81, 0.71, 41.56], [-6.25, 9.89, 41.56], [-6.25, 9.89, 38.98], [-5.14, 7.59, 38.98], [-7.81, 0.71, 36.4], [-6.25, 9.89, 36.4], [-6.29, 9.89, 33.85], [-7.84, 0.7, 33.85], [-7.88, 0.62, 31.39], [-6.26, 9.91, 30.92]], "relaxed_positions_A": [[-5.01, 4.75, 6.98], [-7.01, 6.8, 7.68], [-5.0, 1.93, 8.0], [-7.01, 9.92, 8.54], [-5.02, 4.75, 9.29], [-5.0, 9.12, 9.44], [-7.0, 3.42, 9.98], [-5.0, 6.9, 10.25], [-7.01, 1.11, 10.59], [-7.02, 5.64, 10.86], [-5.0, 0.4, 11.52], [-7.01, 8.5, 12.26], [-5.0, 3.33, 12.46], [-7.01, 5.58, 13.22], [-5.0, 0.45, 13.91], [-5.0, 6.32, 14.15], [-7.01, 1.73, 14.48], [-5.0, 8.59, 14.84], [-7.01, 4.0, 15.18], [-7.01, 9.87, 15.42], [-5.0, 4.74, 16.11], [-7.01, 6.99, 16.87], [-5.0, 1.83, 17.05], [-7.01, 9.9, 17.81], [-5.0, 4.71, 18.5], [-5.0, 9.16, 18.74], [-7.01, 3.43, 19.08], [-5.0, 6.89, 19.44], [-7.01, 1.16, 19.77], [-7.01, 5.61, 20.01], [-5.0, 0.42, 20.7], [-7.01, 8.49, 21.46], [-5.0, 3.33, 21.64], [-7.01, 5.58, 22.41], [-5.0, 0.45, 23.1], [-5.0, 6.32, 23.34], [-7.01, 1.73, 23.67], [-5.0, 8.59, 24.03], [-6.97, 3.99, 24.35], [-7.01, 9.87, 24.57], [-4.98, 4.72, 25.31], [-7.06, 6.88, 26.06], [-4.99, 1.81, 26.24], [-6.97, 9.86, 26.95], [-4.83, 4.68, 27.7], [-5.0, 9.17, 27.96], [-6.89, 3.66, 28.34], [-5.12, 6.94, 28.54], [-6.51, 1.51, 29.11], [-7.31, 5.79, 29.13], [-1.0, 4.75, 6.98], [-3.01, 6.8, 7.68], [-1.0, 1.93, 8.0], [-3.0, 9.92, 8.54], [-1.01, 4.75, 9.29], [-1.0, 9.12, 9.44], [-3.0, 3.42, 9.98], [-1.0, 6.9, 10.25], [-3.0, 1.11, 10.59], [-3.01, 5.64, 10.86], [-1.0, 0.4, 11.52], [-3.0, 8.5, 12.26], [-1.0, 3.33, 12.46], [-3.0, 5.58, 13.22], [-1.0, 0.45, 13.91], [-1.0, 6.32, 14.15], [-3.0, 1.73, 14.48], [-1.0, 8.59, 14.84], [-3.0, 4.0, 15.18], [-3.0, 9.87, 15.42], [-1.0, 4.74, 16.11], [-3.0, 6.99, 16.87], [-1.0, 1.83, 17.05], [-3.0, 9.9, 17.81], [-1.0, 4.71, 18.5], [-1.0, 9.16, 18.74], [-3.0, 3.43, 19.08], [-1.0, 6.89, 19.44], [-3.0, 1.16, 19.77], [-3.0, 5.61, 20.01], [-1.0, 0.42, 20.7], [-3.0, 8.49, 21.46], [-1.0, 3.33, 21.64], [-3.0, 5.58, 22.41], [-1.0, 0.45, 23.1], [-1.0, 6.32, 23.34], [-3.0, 1.73, 23.67], [-1.0, 8.59, 24.03], [-3.02, 3.97, 24.35], [-3.0, 9.81, 24.3], [-1.03, 4.75, 25.16], [-3.01, 7.0, 26.07], [-0.97, 1.94, 26.27], [-2.96, 10.12, 27.7], [-0.89, 4.18, 28.97], [-1.0, 8.98, 28.04], [-2.98, 3.25, 28.45], [-1.18, 6.68, 28.54], [-2.66, 0.86, 28.93], [-3.18, 5.75, 29.19], [-9.01, 4.75, 6.98], [1.0, 6.8, 7.68], [-9.01, 1.93, 8.0], [1.0, 9.92, 8.54], [-9.02, 4.75, 9.29], [3.0, 9.12, 9.44], [1.0, 3.42, 9.98], [-9.01, 6.9, 10.25], [-11.01, 1.11, 10.59], [0.99, 5.64, 10.86], [-9.01, 0.4, 11.52], [1.0, 8.5, 12.26], [-9.01, 3.33, 12.46], [1.0, 5.58, 13.22], [-9.01, 0.45, 13.91], [-9.01, 6.32, 14.15], [-11.01, 1.73, 14.48], [3.0, 8.59, 14.84], [1.0, 4.0, 15.18], [1.0, 9.87, 15.42], [-9.01, 4.74, 16.11], [1.0, 6.99, 16.87], [-9.01, 1.83, 17.05], [1.0, 9.9, 17.81], [-9.01, 4.71, 18.5], [3.0, 9.16, 18.74], [1.0, 3.43, 19.08], [-9.01, 6.89, 19.44], [-11.01, 1.16, 19.77], [1.0, 5.61, 20.01], [-9.01, 0.42, 20.7], [1.0, 8.49, 21.46], [-9.01, 3.33, 21.64], [1.0, 5.58, 22.41], [-9.01, 0.45, 23.1], [-9.01, 6.32, 23.34], [-11.01, 1.73, 23.67], [3.0, 8.59, 24.03], [0.98, 3.95, 24.35], [1.03, 9.84, 24.6], [-9.02, 4.71, 25.15], [0.98, 6.83, 26.08], [-8.94, 1.89, 26.29], [0.93, 9.89, 27.13], [-8.96, 3.44, 29.14], [3.03, 9.29, 27.81], [1.0, 2.82, 28.52], [-9.06, 7.16, 28.49], [-10.78, 0.57, 28.96], [0.89, 6.94, 29.27], [-2.92, 2.99, 46.63], [-0.48, 4.13, 46.81], [-0.47, 4.13, 44.22], [-1.59, 6.42, 44.14], [1.97, 5.28, 41.59], [-0.48, 4.13, 41.59], [-0.48, 4.13, 39.01], [0.64, 1.84, 39.01], [1.97, 5.28, 36.44], [-0.48, 4.13, 36.44], [-0.53, 4.12, 33.86], [1.98, 5.28, 33.92], [2.02, 5.29, 31.44], [-0.45, 4.23, 31.32], [-6.48, 4.13, 46.63], [-4.04, 5.28, 46.81], [-4.03, 5.28, 44.22], [-5.15, 7.57, 44.14], [-1.59, 6.42, 41.59], [-4.04, 5.28, 41.59], [-4.04, 5.28, 39.01], [-2.92, 2.98, 39.01], [-1.59, 6.42, 36.44], [-4.04, 5.28, 36.44], [-4.01, 5.28, 33.84], [-1.59, 6.43, 33.89], [-1.51, 6.52, 31.29], [-4.03, 5.23, 31.32], [1.97, 5.28, 46.63], [-7.59, 6.42, 46.81], [-7.59, 6.43, 44.22], [3.3, 8.72, 44.14], [-5.15, 7.57, 41.59], [-7.59, 6.42, 41.59], [-7.59, 6.42, 39.01], [-6.48, 4.13, 39.01], [-5.15, 7.57, 36.44], [-7.59, 6.42, 36.44], [-7.54, 6.43, 33.88], [-5.16, 7.61, 33.8], [-5.1, 7.53, 31.07], [-7.57, 6.38, 31.37], [-0.26, 9.87, 46.63], [-1.81, 0.69, 46.81], [-1.81, 0.69, 44.22], [-2.93, 2.98, 44.14], [0.64, 1.84, 41.59], [-1.81, 0.69, 41.59], [-1.81, 0.69, 39.01], [3.3, 8.72, 39.01], [0.64, 1.84, 36.44], [-1.81, 0.69, 36.44], [-1.81, 0.69, 33.83], [0.6, 1.82, 33.79], [0.7, 2.01, 31.19], [-1.85, 0.64, 31.01], [-7.82, 0.69, 46.63], [-5.37, 1.84, 46.81], [-5.36, 1.84, 44.22], [-6.48, 4.13, 44.14], [-2.92, 2.98, 41.59], [-5.37, 1.84, 41.59], [-5.37, 1.84, 39.01], [-0.25, 9.86, 39.01], [-2.92, 2.98, 36.44], [-5.37, 1.84, 36.44], [-5.36, 1.84, 33.85], [-2.94, 2.94, 33.78], [-2.89, 3.02, 31.06], [-5.45, 1.74, 31.13], [0.63, 1.84, 46.63], [-8.93, 2.98, 46.81], [-8.92, 2.99, 44.22], [1.97, 5.28, 44.14], [-6.48, 4.13, 41.59], [-8.93, 2.98, 41.59], [-8.93, 2.98, 39.01], [-7.82, 0.69, 39.01], [-6.48, 4.13, 36.44], [-8.93, 2.98, 36.44], [-8.89, 3.01, 33.91], [-6.44, 4.11, 33.85], [-6.42, 4.08, 31.21], [-8.89, 2.98, 31.39], [-1.59, 6.43, 46.63], [0.86, 7.57, 46.81], [0.86, 7.57, 44.22], [-0.26, 9.86, 44.14], [3.3, 8.72, 41.59], [0.86, 7.57, 41.59], [0.86, 7.57, 39.01], [1.97, 5.28, 39.01], [3.3, 8.72, 36.44], [0.86, 7.57, 36.44], [0.86, 7.57, 33.93], [3.33, 8.75, 33.79], [3.29, 8.62, 31.09], [0.88, 7.62, 31.42], [-5.15, 7.57, 46.63], [-2.7, 8.72, 46.81], [-2.69, 8.72, 44.22], [-7.82, 0.69, 44.14], [-0.25, 9.86, 41.59], [-2.7, 8.72, 41.59], [-2.7, 8.72, 39.01], [-1.59, 6.42, 39.01], [-0.25, 9.86, 36.44], [-2.7, 8.72, 36.44], [-2.75, 8.69, 33.83], [-0.24, 9.89, 33.88], [-0.34, 9.83, 31.4], [-2.7, 8.73, 31.3], [3.3, 8.72, 46.63], [-6.26, 9.86, 46.81], [-6.25, 9.87, 44.22], [0.63, 1.84, 44.14], [-7.82, 0.69, 41.59], [-6.26, 9.86, 41.59], [-6.26, 9.86, 39.01], [-5.15, 7.57, 39.01], [-7.82, 0.69, 36.44], [-6.26, 9.86, 36.44], [-6.31, 9.86, 33.85], [-7.85, 0.68, 33.88], [-7.88, 0.6, 31.4], [-6.27, 9.89, 30.95]], "largest_force_eV_per_A": 0.056}, "notes_on_the_results": {"warnings": ["The joined cell has rearranged, moving an atom of Cu in BaCu₂S₂ by 1.9 Å, and another search could end elsewhere.", "The crystals have begun to react or mix, and the values include that. These atoms have lost at least half of their shortest bonds to their own crystal, and are bonded to the other: 1 Cu of BaCu₂S₂ (from S to S)."]}, "run_times": ["structure search with the learned potential PET-MAD and D3 (276 atoms): 430 s on 16 vCPUs (AMD EPYC).", "r²SCAN+rVV10 potentials and edges of a bulk crystal in our DFT code, 2 runs (2 to 20 atoms): 3 to 8 s each on 16 vCPUs (AMD EPYC).", "HSE06 band edges of a bulk crystal in our DFT code (20 atoms): 9 s on 60 vCPUs (AMD EPYC).", "HSE06 band edges of a bulk crystal in our DFT code (2 atoms): 4 s on 16 vCPUs (AMD EPYC).", "r²SCAN+rVV10 relaxation of a slab in our DFT code, 7 runs (126 to 276 atoms): 67 to 1,723 s each on 16 vCPUs (Intel Xeon).", "r²SCAN+rVV10 single point of a slab in our DFT code, 7 runs (126 to 276 atoms): 38 to 452 s each on 16 vCPUs (Intel Xeon)."]}